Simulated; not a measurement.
{"series": "Pairs of a vacancy of La with a defect on a site of O in hexagonal La2O3, at the charge -2", "what_changes": "the partner", "about": "These values are gathered from the members' own records, and the series may have further members that aren't given here. A pair of members is compared in the methods that have both. The methods disagree on it if two put it in opposite orders, each by more than any stated margin, and it's otherwise too close to tell if one is within that margin. Signs are counted likewise. A percentage is null where the mean size is within the margin. Agreement between methods doesn't show that they're right.", "quantities": [{"quantity": "the relaxation volume with the Fermi level tied to the valence band's edge, in Å³", "methods_and_checks": ["Plane-wave PAW DFT, from supercells' stresses, with each method on its own lattice. Against measurements, and as a share of their mean size, HSE06 missed the volumes of 12 dopants in Si, Ge, GaAs and diamond by 20% on average, the pressure shifts of 16 levels in Si, Ge, GaAs and InP by 19%, and the traceless dipoles of 6 defects in Si and diamond by 26%, with every clear sign right. Most of those levels' shifts are largely the band's own. No other host was checked, and so no oxide or nitride."], "members": [{"member": "F on a site of O", "HSE06": 9.1, "DD-r²SCAN": 7.1, "r²SCAN": 6.5}, {"member": "a vacancy of O", "HSE06": 9.1, "DD-r²SCAN": 7.3, "r²SCAN": 6.8}], "agreement": {"margin": 0.7, "all methods": {"on_each_member's_sign": {"agree": 2, "disagree": 0}, "on_each_pair's_order": {"agree": 0, "disagree": 0, "too_close_to_tell": 1}}, "DD-r²SCAN against HSE06": {"on_each_member's_sign": {"agree": 2, "disagree": 0}, "on_each_pair's_order": {"agree": 0, "disagree": 0, "too_close_to_tell": 1}, "mean_difference": -1.9, "mean_absolute_difference_as_percent_of_the_mean_size": 20.9, "mean_absolute_difference_in_changes_between_members_as_percent_of_their_mean_size": null}, "r²SCAN against HSE06": {"on_each_member's_sign": {"agree": 2, "disagree": 0}, "on_each_pair's_order": {"agree": 0, "disagree": 0, "too_close_to_tell": 1}, "mean_difference": -2.45, "mean_absolute_difference_as_percent_of_the_mean_size": 26.9, "mean_absolute_difference_in_changes_between_members_as_percent_of_their_mean_size": null}}}]}